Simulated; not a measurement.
{"formula": "Sr3NiGa3", "space_group": "C2/m", "property": "plasma frequency and Fermi velocity", "method": {"name": "r²SCAN", "program": "The DFT code and BoltzTraP2 26.3.1", "known_error": "In our tests on 28 metals, its plasma frequencies missed the measured ones by 13% in the median and were mostly too high, most of all in the magnets Fe and FeSn, at 1.7 and 2.6 times the measured."}, "notes": ["BoltzTraP2 interpolated the bands from 1101 irreducible k-points. The sums over the Fermi surface are at 300 K, without spin–orbit coupling. The plasma frequency is Drude's, unscreened. All electrons are taken to have one mean free path λ, which isn't calculated. Correlations that make electrons heavier are left out."], "caution": "The crystal's structure or ground state is in some doubt; see the notes after the results.", "structure": {"cell": {"a": 12.025, "b": 4.317, "c": 15.399, "beta": 110.54}, "sites": [["Sr", "4i", 0.0165, 0, 0.3908], ["Sr", "4i", 0.1073, 0, 0.9194], ["Sr", "4i", 0.2468, 0, 0.2369], ["Ni", "4i", 0.2743, 0, 0.6066], ["Ga", "4i", 0.3047, 0, 0.4575], ["Ga", "4i", 0.3993, 0, 0.9216], ["Ga", "4i", 0.4473, 0, 0.754]], "relaxed_in": "r²SCAN", "starting_structure": "a guess, made by putting other elements into a known structure and scaling its cell"}, "values": {"plasma_frequency_eV": 2.76, "rms_fermi_velocity_1e5_m_per_s": 3.59, "resistivity_times_mean_free_path_1e-16_ohm_m2": 24.9, "lowest_plasma_frequency_eV": 1.4, "highest_plasma_frequency_eV": 4.3, "resistivity_times_mean_free_path_along_best_axis_1e-16_ohm_m2": 10.9, "resistivity_times_mean_free_path_along_worst_axis_1e-16_ohm_m2": 73.8}, "ground_state": {"method": "r²SCAN", "program": "dft", "energy_above_hull_meV_per_atom": 72, "magnetic_order": "none"}, "notes_on_the_results": {"notes": ["The plasma frequency is 4.30 eV along b, 1.57 at 9° from the normal to the ab plane and 1.40 at 9° from a, with a root mean square of 2.76. On their own k-mesh, these sums have 0.61 states per eV and atom at the Fermi level.", "The resistivity times λ is 10.9 × 10⁻¹⁶ Ω m² along b, 66.3 at 11° from c and 73.8 at 11° from the normal to the bc plane, with a harmonic mean of 24.9.", "The remaining notes are on the crystal's structure and ground state.", "The crystal's relaxation moved far from the starting structure."]}, "run_times": {"this_property": ["r²SCAN single point with band energies, 7 runs (14 atoms, 144 k-points): from 19 s (bands at 62 k-points) to 62 s (bands at 1,101 k-points) on 16 vCPUs (AMD EPYC), summing to 5.3 min.", "BoltzTraP2, band interpolation and Boltzmann transport, 4 runs (14 atoms, 10 bands): from 2 s (62 irreducible k-points) to 6 s (1,101 irreducible k-points) on 4 vCPUs (AMD EPYC), summing to 13 s.", "Together these used 86 vCPU-minutes."]}}